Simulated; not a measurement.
{"film": "amorphous In–Al oxide (In:Al = 2:1)", "defect": "an oxygen vacancy", "series": "Oxygen vacancies in amorphous In–Al oxide (In:Al = 2:1), from site to site", "method": "Plane-wave PAW DFT in our DFT code, at the one k-point (¼, ¼, ¼) and at the film's own fixed lattice. r²SCAN found the structures, with the middle of a smooth cutoff at 330 eV in the searches and then at 540 eV. HSE06, DD-PBE0 and HISS are single points at those structures, at 510 eV. DD-PBE0 has 1/ε∞ = 0.284 of exact exchange, by the film's calculated ε∞, and HISS is a double range-separated hybrid. An even number of electrons was relaxed without spin, and then tested for a lower magnetic state in r²SCAN, but in the hybrids only at saddles with a narrow gap. \"HSE06, relaxed\" is no single point, but has each structure converged again in HSE06. At each charge DFT relaxed starting structures about the site, and for a full shell that stayed there a learned potential proposed more. The lowest form at the site was taken, which needn't be the lowest in the cell. Where hops were searched, it then settled, step by step, into any lower minimum that it reaches with its electrons kept, either over less than 0.2 eV or, if that minimum is no hop away, by a way no higher than its lowest hop. Values are for the settled form unless they say otherwise. A vacancy lies at that O site of the perfect film which is left over when all O are matched to those by the least movement, so it can move while trapped electrons stay on some of the same metals. An ionised one often settles at another site, and its main level then includes that move. Annealing, which wasn't done, would let an ionised one find lower sites and the glass close up further about it, and so raise its levels. Where no other start held two electrons, some moved metals or an O by 1 to 3 Å to make room for them, and how fast such a form arises is unknown. A hop moves an O or H by over 1.5 Å to another site, or changes what an H is bonded to. It keeps any trapped electrons at every minimum and saddle on its way, and in r²SCAN has a barrier back of at least 0.15 eV. Its barrier is r²SCAN's highest saddle over the start, with no zero-point energy or correction for images. Where it has several, those within 0.1 eV of that one were tested too, and some lower ones, as where its prefactor is large. Its rate adds the waiting time over any of them that lengthens the wait by a quarter or more in some method. An untested one may still be the slowest. A rate is along that one way, and counts no time in any minimum but the start. A hop's end may fall further. A single hop may be undone, so these aren't the activation energies of diffusion. Climbing-image nudged elastic bands (NEBs) ran towards the likeliest neighbouring minima. A saddle was sought at each hump, and any that converged was relaxed down both sides, until saddles, or NEBs with no hump, joined the two ends, or a few rounds had run. The lowest hops found are given, with each sort of end in turn. Rates are from harmonic transition-state theory with quantum modes and no thermal expansion, times Skodje and Truhlar's tunnelling factor for a parabolic barrier. A prefactor is one saddle's rate divided by exp(−barrier/kT), so it includes the zero-point energy, which the barrier leaves out. Every method's rate has r²SCAN's prefactor, in which any other mode within 15 cm⁻¹ of zero counts as 15. The modes are the whole cell's, at the lower cutoff. Structures and charges are r²SCAN's. A metal counts as bonded to O and to H within 2.65 and 2.45 Å for In and 2.35 and 2.2 Å for Al. A bond to O is broken or made if it passes that by 0.15 Å on both sides. Coordinates are in Å from the O, the vacant site, the H or the middle of two H.", "film's_making": "The film is modelled by 6 cubic and periodic cells of 150 atoms, with no surface and no hydrogen of their own. They're fully oxidised (In at +3, Al at +3), so no cation dopes them, and they have no carriers. A learned potential cooled each from a melt, at 30 K/ps from 1,900 to 700 K, at no pressure. Its cations began mixed at random, and cells so small can't show whether they would separate. r²SCAN relaxed the cells to zero pressure, though a cube keeps a shear stress, mostly of 1 to 2 GPa, and aged them: it put a vacancy (neutral, and +2) or a proton at each O, or a hydride beside each metal atom, relaxed, undid that and relaxed again, and kept forms that were over 0.04 eV lower with no O–O or metal–metal bond. A wider search can still find lower ones. A sputtered or ALD film isn't made so, and its structure may differ.", "known_errors": "A random sample of defects was repeated, across some tens of amorphous oxides of In or Sn with various other cations. At the same structures, 55 r²SCAN barriers differed in VASP by 0.04 eV (root mean square; 5% of their mean). Against the RPA at the same structures, 227 barriers differed by 14% of their mean in r²SCAN, 8% in HSE06, 7% in DD-PBE0 and 18% in HISS (root mean squares). On average r²SCAN's were 7% lower, and HISS's 7% higher. The following tests are of the same methods in amorphous In–Ga–Zn oxides, and not in this film. At 34 sites r²SCAN's search was repeated with twice the effort and another seed. Of their 50 lowest barriers, 37 stayed within 0.05 eV. The rest moved by a median of 24%, and three several-fold, mostly as the defect began in another form. At the full cutoff and with opposite finite differences, 12 hops' r²SCAN prefactors moved by 0.08 of a decade (root mean square; 20%), but the harmonic approximation itself wasn't tested. Converged again in cells eight times as large, in r²SCAN at the lower cutoff, 61 barriers moved by 0.10 eV (root mean square; 12% of their mean), and most where the defect rearranges the film widely. Nine more had saddles whose filled level lay over r²SCAN's conduction edge or within 0.3 eV of it, and at least four of those ionised. Even with their electrons kept at the defect, the nine fell by 25% on average (17% in HSE06 at those structures), and two by over 75%. ", "lab_check": "Nothing that this method gives for defects in this film has been checked against measurements. Against six measured amorphous oxides with Sn or Mg, HSE06's gaps were on average 31% too narrow, and HISS's and DD-PBE0's 12 and 15% off (root mean squares). What follows is of the same method in oxides of In, Ga and Zn alone. We found no measured barrier or rate that is known to be this defect's, so these values are unchecked. Models of films' anneals and transistors' drift that were built on like calculations have missed their tests against measurements.", "cell": {"atoms": "In40 Al20 O90", "side_Å": 12.38, "film's_density_g/cm³": 5.73}, "site": "cell 2, site 137 (In3Al), an O that was chosen at random, apart from its cell's others", "charges": [{"charge": "+2", "start": {"vacant_O_site_in_the_perfect_film,_which_isn't_the_chosen_one": {"its_metals_(and_how_many_O_each_has)": "Al at 1.86 Å (5 O), In at 2.10 Å (5 O), In at 2.14 Å (5 O), In at 2.30 Å (6 O)", "Bader_charge_e": -1.4, "electron's_potential_energy_over_the_mean_at_O_eV": 0.09}}, "search": "19 relaxations at neighbouring places, 26 NEBs and 26 saddles", "hops": [{"hop": "the vacancy moves", "saddles_on_the_way": 3, "film's_change": {"furthest_move": "O by 2.35 Å", "move_over_0.5_Å": "6 O and 1 In", "bonds_broken": "9 In–O and 1 Al–O", "bonds_made": "5 In–O and 1 Al–O"}, "saddle": {"its_unstable_mode_moves_most": "O", "moving_O's_metals": "In at 2.10 Å (5 O), In at 2.12 Å (6 O), In at 2.38 Å (5 O)", "atoms_within_3.5_Å_of_the_moving_O_xyz": "O 0.00 0.00 0.00; In 1.52 -0.46 -1.38; In -1.48 0.97 -1.18; In -0.76 0.50 2.20; O -0.08 -1.48 2.03; Al -1.01 -2.32 0.75; O 0.44 0.96 -2.47; O -2.43 0.64 1.00; O -2.38 -1.93 -0.30; O 2.54 -1.95 -0.18; O 0.61 -1.89 -2.63; In 2.12 -1.67 1.98; O 2.46 0.42 2.34; O -0.22 -3.41 -0.37; O -1.85 2.90 -0.55", "imaginary_wavenumber_cm⁻¹": 121}, "end": {"metals_about_the_emptied_site": "In3"}, "end_over_the_start_eV": {"r²SCAN": -0.39, "HSE06": -0.61, "DD-PBE0": -0.67, "HISS": -0.87, "HSE06, relaxed": -0.61}, "barrier_eV": {"r²SCAN": 0.46, "HSE06": 0.3, "DD-PBE0": 0.25, "HISS": 0.11, "HSE06, relaxed": 0.29}, "barrier's_range_across_methods": {"eV": 0.35, "percent_of_their_mean": 123}, "repeats": [{"method": "Exact exchange with RPA correlation in our DFT code, on r²SCAN's orbitals, with a screening cutoff of 200 eV and at the same k-point and structures. The program warns of so coarse a mesh, but in one InGaZnO₄ cell a 2×2×2 one moved a level and two barriers by under 0.01 eV (about 1% of a barrier).", "barrier_eV": 0.32}], "zero-point_change_eV": 0.07, "rates": {"100 °C": {"prefactor_THz": 0.46, "log10_of_the_rate_per_second": {"r²SCAN": 5.5, "HSE06": 7.6, "DD-PBE0": 8.2, "HISS": 10.2, "HSE06, relaxed": 7.8}, "range_in_decades": 4.7}, "250 °C": {"prefactor_THz": 0.68, "log10_of_the_rate_per_second": {"r²SCAN": 7.4, "HSE06": 9.0, "DD-PBE0": 9.4, "HISS": 10.8, "HSE06, relaxed": 9.1}, "range_in_decades": 3.3}, "400 °C": {"prefactor_THz": 0.8, "log10_of_the_rate_per_second": {"r²SCAN": 8.5, "HSE06": 9.7, "DD-PBE0": 10.0, "HSE06, relaxed": 9.8}, "range_in_decades": 1.5}}, "notes": ["No rate is given where the highest saddle counted, with its zero-point energy, is under 2kT, or where it would pass kT/h, as the theory then fails."]}, {"hop": "the vacancy moves", "saddles_on_the_way": 4, "film's_change": {"furthest_move": "O by 2.51 Å", "move_over_0.5_Å": "6 O and 1 Al", "bonds_broken": "7 In–O and 3 Al–O", "bonds_made": "4 In–O and 3 Al–O"}, "saddle": {"its_unstable_mode_moves_most": "O", "moving_O's_metals": "In at 2.01 Å (5 O), In at 2.01 Å (6 O), In at 2.19 Å (5 O)", "atoms_within_3.5_Å_of_the_moving_O_xyz": "O 0.00 0.00 0.00; In -1.00 1.74 -0.04; In -0.59 -1.87 -0.44; In 2.17 0.16 0.26; O 1.83 -1.59 -0.93; O 1.85 1.56 -1.19; O -1.70 -1.61 1.54; O -1.22 1.30 2.35; Al -0.16 -1.77 2.41; O -2.95 0.92 0.05; O 2.02 1.44 1.89; O 0.67 -2.81 1.24; In 1.01 1.28 -3.04", "imaginary_wavenumber_cm⁻¹": 59}, "end": {"metals_about_the_emptied_site": "In2Al"}, "end_over_the_start_eV": {"r²SCAN": 0.8, "HSE06": 0.64, "DD-PBE0": 0.61, "HISS": 0.49, "HSE06, relaxed": 0.63}, "barrier_eV": {"r²SCAN": 0.97, "HSE06": 0.69, "DD-PBE0": 0.62, "HISS": 0.39}, "barrier's_range_across_methods": {"eV": 0.58, "percent_of_their_mean": 87}, "zero-point_change_eV": 0.11, "other_saddles_that_slow_it": [{"over_r²SCAN's_highest_eV": {"r²SCAN": -0.09, "HSE06": 0.06, "DD-PBE0": 0.11, "HISS": 0.25}, "imaginary_wavenumber_cm⁻¹": 206, "zero-point_change_eV": 0.05, "prefactor_THz": {"100 °C": 1.2, "250 °C": 1.7, "400 °C": 1.9}}], "rates": {"100 °C": {"prefactor_THz": 0.27, "log10_of_the_rate_per_second": {"r²SCAN": -1.6, "HSE06": 1.7, "DD-PBE0": 2.2, "HISS": 3.4}, "range_in_decades": 5.1}, "250 °C": {"prefactor_THz": 0.53, "log10_of_the_rate_per_second": {"r²SCAN": 2.4, "HSE06": 4.7, "DD-PBE0": 5.1, "HISS": 6.0}, "range_in_decades": 3.7}, "400 °C": {"prefactor_THz": 0.7, "log10_of_the_rate_per_second": {"r²SCAN": 4.6, "HSE06": 6.3, "DD-PBE0": 6.7, "HISS": 7.5}, "range_in_decades": 2.9}}, "notes": ["At the saddle, a run in relaxed HSE06 failed.", "Its rates count the other saddle given too, while the barrier and the prefactor beside them are those of r²SCAN's highest alone. A height over it is from single points at both saddles, as the search left them, with spin tested only at a narrow gap."]}, {"hop": "the vacancy moves", "saddles_on_the_way": 3, "film's_change": {"furthest_move": "O by 1.90 Å", "move_over_0.5_Å": "7 O", "bonds_broken": "8 In–O and 1 Al–O", "bonds_made": "5 In–O"}, "saddle": {"its_unstable_mode_moves_most": "O", "moving_O's_metals": "Al at 1.74 Å (4 O), In at 1.99 Å (5 O), In at 2.44 Å (6 O)", "atoms_within_3.5_Å_of_the_moving_O_xyz": "O 0.00 0.00 0.00; Al -0.58 1.61 -0.29; In -0.57 -1.83 -0.55; In 0.50 0.64 2.30; O 2.23 0.11 1.24; O 0.52 2.34 0.94; O -2.31 1.38 -0.24; O -0.22 2.48 -1.76; In 2.43 -0.09 -1.93; O 1.37 -1.92 -2.03; O -2.77 -1.58 0.15; O -0.61 -2.89 1.28; In -3.05 0.28 1.43", "imaginary_wavenumber_cm⁻¹": 102}, "end": {"metals_about_the_emptied_site": "In3Al"}, "end_over_the_start_eV": {"r²SCAN": 0.4, "HSE06": 0.28, "DD-PBE0": 0.23, "HISS": 0.09, "HSE06, relaxed": 0.26}, "barrier_eV": {"r²SCAN": 1.02, "HSE06": 0.92, "DD-PBE0": 0.89, "HISS": 0.79, "HSE06, relaxed": 0.9}, "barrier's_range_across_methods": {"eV": 0.23, "percent_of_their_mean": 25}, "zero-point_change_eV": 0.06, "other_saddles_that_slow_it": [{"over_r²SCAN's_highest_eV": {"r²SCAN": -0.01, "HSE06": 0.04, "DD-PBE0": 0.06, "HISS": 0.12}, "imaginary_wavenumber_cm⁻¹": 136, "zero-point_change_eV": 0.02, "prefactor_THz": {"100 °C": 3.1, "250 °C": 3.7, "400 °C": 4.0}}, {"over_r²SCAN's_highest_eV": {"r²SCAN": -0.09, "HSE06": -0.03, "DD-PBE0": 0.0, "HISS": 0.09}, "imaginary_wavenumber_cm⁻¹": 32, "zero-point_change_eV": 0.01, "prefactor_THz": {"100 °C": 3.0, "250 °C": 3.3, "400 °C": 3.4}}], "rates": {"100 °C": {"prefactor_THz": 0.74, "log10_of_the_rate_per_second": {"r²SCAN": -2.0, "HSE06": -0.9, "DD-PBE0": -0.6, "HISS": 0.0, "HSE06, relaxed": -0.7}, "range_in_decades": 2.0}, "250 °C": {"prefactor_THz": 1.1, "log10_of_the_rate_per_second": {"r²SCAN": 2.1, "HSE06": 2.9, "DD-PBE0": 3.0, "HISS": 3.5, "HSE06, relaxed": 3.0}, "range_in_decades": 1.4}, "400 °C": {"prefactor_THz": 1.3, "log10_of_the_rate_per_second": {"r²SCAN": 4.3, "HSE06": 4.9, "DD-PBE0": 5.1, "HISS": 5.4, "HSE06, relaxed": 5.1}, "range_in_decades": 1.1}}, "notes": ["Its rates count the other saddles given too, while the barrier and the prefactor beside them are those of r²SCAN's highest alone. A height over it is from single points at both saddles, as the search left them, with spin tested only at a narrow gap. Relaxed HSE06 takes HSE06's."]}]}], "note_on_the_runs": "A run of rough relaxations has up to four, with the time of all and the steps of the longest.", "run_times": ["rough r²SCAN relaxations of a search, in our DFT code, 7 runs (149 atoms): 293 to 424 s each on 4 vCPUs (AMD EPYC, AMD EPYC 9755, Intel Xeon).", "rough r²SCAN bands, with their saddles and descents, in our DFT code, 26 runs (149 atoms): 207 to 1,977 s each on 4 vCPUs (AMD EPYC, AMD EPYC 9755, Intel Xeon).", "r²SCAN saddle search and single point, in our DFT code, 3 runs (149 atoms): 162 to 445 s each on 8 vCPUs (AMD EPYC, Intel Xeon).", "single points in HSE06, DD-PBE0, HISS, with the search for lower states, in our DFT code, 6 runs (149 atoms): 37 to 79 s each on one H100.", "HSE06 saddle search and single point, in our DFT code, 2 runs (149 atoms): 24 to 46 s each on one H100.", "r²SCAN relaxation and single point, in our DFT code, 3 runs (149 atoms): 279 to 379 s each on 8 vCPUs (Intel Xeon).", "HSE06 relaxation and single point, in our DFT code, 3 runs (149 atoms): 19 to 25 s each on one H100.", "the whole cell's rough r²SCAN force constants, by finite differences, in our DFT code, 9 runs (149 atoms): 120 to 178 s each on one H100.", "single point with r²SCAN, then the RPA, in our DFT code, 2 runs (149 atoms): 66 to 68 s each on one H100.", "single points in r²SCAN, HSE06, DD-PBE0, HISS, with the search for lower states, in our DFT code, 8 runs (149 atoms): 35 to 51 s each on one H100."]}